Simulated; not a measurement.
{"formula": "K2MnPo2", "space_group": "Ibam", "property": "band gap", "method": {"name": "HSE06, without phonons or spin–orbit coupling, but for the values that name the coupling", "program": "dft", "known_error": "In our tests on 44 magnetic insulators of 3d metals, HSE06 missed the measured gap, mostly an edge of absorption, by 0.7 eV on average, and was usually too wide."}, "notes": ["HSE06's band edges were sought on its k-mesh, at points where the ground state's bands lie at or near their edges, and where its own levels pointed to a narrower gap. So a place that symmetry doesn't fix is usually taken from those bands, and is only rough.", "That is with the moments along c, and is only an estimate, since a magnet's band edges may be other states in the two methods.", "Coordinates of k are in the reciprocal axes of the conventional cell.", "The remaining notes are on the crystal's structure and ground state.", "Nearly all the compounds of Po from which the hull is built are copies of like elements' compounds, so a missing competing phase is likelier than usual.", "r²SCAN+rVV10 can choose the wrong magnetic order, or give one to a crystal that really has none."], "structure": {"cell": {"a": 7.542, "b": 14.42, "c": 6.973}, "sites": [["K", "8j", 0.1792, 0.3591, 0], ["Mn", "4a", 0, 0, 0.25], ["Po", "8j", 0.2028, 0.1114, 0]], "relaxed_in": "r²SCAN+rVV10", "starting_structure": "a guess, made by putting other elements into another crystal's structure, with its cell estimated from like compounds, by learned potentials and a fit to DFT's volumes"}, "values": {"band_gap_eV": 2.35, "gap_type": "indirect", "valence_top_at": "near k = (0, 0, 0.42)", "conduction_bottom_at": "Γ", "least_direct_gap_eV": 2.45, "least_direct_gap_at": "Γ", "band_gap_with_spin_orbit_eV": 1.89}, "ground_state": {"method": "r²SCAN+rVV10", "program": "dft", "energy_above_hull_meV_per_atom": 0, "band_gap_eV": 2.01, "band_gap_with_spin_orbit_eV": 1.55, "magnetic_order": "antiferromagnetic"}, "notes_on_the_results": {"notes": ["The gap with spin–orbit coupling is HSE06's, less the 0.46 eV that the coupling takes from the gap in r²SCAN+rVV10 on this structure."]}, "run_times": {"this_property": ["HSE06 single point with band energies (10 atoms, 16 k-points, bands at 4 k-points, spin-polarised): 75 s on 16 vCPUs (Intel Xeon).", "HSE06 single point (10 atoms, 16 k-points, spin-polarised): 32 s on 16 vCPUs (Intel Xeon).", "Together these used 29 vCPU-minutes."]}}